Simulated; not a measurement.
{"material": "amorphous Si₅₇Y₄₃ oxide", "family": "silicate, aluminate and oxynitride glasses", "design": {"Al": 0, "Mg": 0, "Sr": 0, "La": 0, "Y": 43, "Sc": 0, "Ta": 0, "Ti": 0, "nitrogen": 0}, "nominal_atomic_percent": {"Si": 20.47, "Y": 15.44, "O": 64.09}, "method": "One small cell of this glass, which a learned potential quenched from the melt. r²SCAN in the DFT code relaxed the atoms without spin, in a cell whose volume the potential had set, and HSE06 was run on the result. A gap lies between a cell's highest filled and lowest empty levels at Γ, so tail and defect states count. The formation energy is from the elements' crystals and O₂ and N₂ molecules, with no correction. The quench is many orders of magnitude faster than any real melt's, and the glass has no hydrogen or pores, so a deposited film may be denser or lighter. This composition may crystallise or unmix when it is really melted.", "check_against_measurements": "None of these values has been checked against measurements.", "atoms_in_the_cell": {"O": 50, "Si": 16, "Y": 12}, "shows_crystalline_order": false, "formation_energy_ev_per_atom": -3.297, "r2scan_gap_ev": 4.595, "hse06_gap_ev": 5.668, "relaxation": {"converged": true, "steps": 6, "energy_change_ev": -0.114, "largest_force_left_ev_per_angstrom": 0.03}, "structure_from_the_learned_potential": {"cubic_cell_side_angstrom": 10.227, "positions_angstrom": {"O": [[9.709, 5.179, 2.099], [9.784, 0.627, 5.722], [0.802, 5.534, 9.112], [9.253, 7.537, 3.973], [2.824, 4.911, 7.437], [6.003, 4.74, 9.313], [2.986, 9.104, 2.088], [5.574, 6.849, 2.159], [8.273, 5.973, 9.569], [3.744, 9.911, 4.434], [5.767, 4.084, 6.212], [0.862, 1.663, 2.551], [4.497, 1.562, 6.215], [1.157, 6.288, 5.1], [3.776, 5.432, 0.551], [1.0, 8.706, 5.461], [8.072, 3.066, 2.631], [8.046, 4.048, 7.703], [6.23, 1.966, 1.017], [7.853, 8.328, 8.576], [5.524, 9.289, 0.333], [3.471, 1.843, 1.852], [6.869, 6.616, 6.674], [9.689, 9.76, 2.799], [6.093, 1.241, 3.695], [2.167, 0.561, 6.496], [1.068, 3.125, 7.53], [1.293, 7.631, 0.569], [8.177, 3.435, 10.225], [8.903, 1.208, 0.989], [2.019, 3.945, 2.899], [4.893, 7.482, 8.852], [7.36, 8.958, 5.894], [7.586, 2.429, 5.578], [0.519, 9.712, 8.035], [9.783, 3.964, 4.496], [8.668, 7.913, 1.138], [7.232, 8.9, 3.136], [6.394, 2.053, 7.9], [5.023, 9.94, 7.976], [4.523, 6.897, 5.264], [4.913, 4.304, 2.506], [3.036, 9.377, 9.629], [3.925, 1.869, 8.835], [2.661, 2.123, 4.454], [7.523, 5.191, 3.835], [0.995, 0.007, 0.578], [2.117, 3.46, 9.851], [2.993, 6.325, 2.757], [9.373, 7.359, 6.69]], "Si": [[2.134, 8.975, 0.753], [4.616, 9.015, 9.242], [6.983, 3.183, 6.847], [4.344, 5.773, 2.047], [0.007, 7.377, 5.29], [7.773, 2.395, 1.14], [7.633, 4.557, 9.196], [7.763, 7.897, 7.038], [8.894, 4.451, 3.262], [2.3, 2.383, 2.824], [10.206, 0.634, 1.718], [8.715, 8.433, 2.644], [3.312, 0.9, 5.354], [1.697, 4.33, 8.484], [4.984, 1.311, 7.755], [0.665, 10.016, 6.457]], "Y": [[4.837, 5.862, 7.272], [4.497, 3.334, 0.291], [6.131, 3.348, 4.044], [7.888, 0.46, 4.709], [6.673, 7.292, 0.176], [2.907, 7.854, 4.236], [1.457, 5.357, 1.215], [4.993, 0.16, 2.245], [1.76, 1.319, 8.803], [1.419, 4.092, 5.365], [9.881, 7.488, 9.244], [6.525, 7.076, 4.419]]}}, "structure_relaxed_by_dft": {"cubic_cell_side_angstrom": 10.227, "positions_angstrom": {"O": [[9.715, 5.172, 2.114], [9.814, 0.607, 5.743], [0.815, 5.564, 9.085], [9.252, 7.534, 3.955], [2.844, 4.913, 7.469], [6.032, 4.766, 9.367], [2.993, 9.108, 2.094], [5.542, 6.86, 2.159], [8.302, 5.973, 9.562], [3.782, 9.871, 4.462], [5.748, 4.086, 6.236], [0.877, 1.653, 2.575], [4.51, 1.554, 6.222], [1.138, 6.255, 5.08], [3.746, 5.424, 0.548], [1.01, 8.677, 5.439], [8.045, 3.085, 2.632], [8.03, 4.065, 7.705], [6.237, 1.972, 1.006], [7.867, 8.338, 8.558], [5.551, 9.285, 0.334], [3.472, 1.848, 1.851], [6.837, 6.639, 6.664], [9.734, 9.737, 2.799], [6.09, 1.24, 3.697], [2.182, 0.525, 6.5], [1.062, 3.125, 7.54], [1.296, 7.653, 0.563], [8.218, 3.436, 10.227], [8.907, 1.209, 1.032], [1.999, 3.928, 2.935], [4.893, 7.483, 8.863], [7.367, 8.952, 5.865], [7.563, 2.437, 5.592], [0.541, 9.627, 8.02], [9.735, 3.938, 4.503], [8.673, 7.914, 1.139], [7.247, 8.922, 3.131], [6.382, 2.073, 7.93], [5.036, 9.936, 7.979], [4.492, 6.871, 5.24], [4.892, 4.322, 2.505], [3.058, 9.398, 9.642], [3.9, 1.883, 8.816], [2.69, 2.09, 4.457], [7.513, 5.219, 3.833], [1.01, 0.037, 0.571], [2.089, 3.474, 9.864], [2.962, 6.33, 2.729], [9.355, 7.352, 6.656]], "Si": [[2.147, 8.993, 0.751], [4.635, 9.019, 9.255], [6.969, 3.191, 6.86], [4.322, 5.781, 2.034], [10.226, 7.359, 5.272], [7.78, 2.407, 1.145], [7.654, 4.557, 9.206], [7.761, 7.9, 7.024], [8.865, 4.464, 3.259], [2.312, 2.378, 2.84], [0.003, 0.627, 1.732], [8.721, 8.446, 2.638], [3.334, 0.867, 5.361], [1.696, 4.339, 8.48], [4.98, 1.307, 7.762], [0.686, 9.971, 6.448]], "Y": [[4.83, 5.876, 7.264], [4.491, 3.362, 0.303], [6.106, 3.355, 4.053], [7.902, 0.48, 4.724], [6.664, 7.263, 0.167], [2.882, 7.831, 4.215], [1.446, 5.361, 1.201], [5.019, 0.189, 2.225], [1.75, 1.341, 8.787], [1.363, 4.06, 5.319], [9.888, 7.502, 9.224], [6.518, 7.109, 4.423]]}}, "run_times": ["a learned potential's quench at 7 K/ps in LAMMPS, 4 melts to a run, 4 runs (401 atoms): 3,517 to 3,885 s each on 4 vCPUs (AMD EPYC).", "a learned potential's quench of 6 small cells in LAMMPS (78 atoms): 255 s on 4 vCPUs (AMD EPYC).", "r²SCAN relaxation, 6 runs (78 atoms): 23 to 59 s each on 16 vCPUs (AMD EPYC, Intel Xeon).", "r²SCAN single point, 6 runs (78 atoms): 5 to 14 s each on 16 vCPUs (AMD EPYC, Intel Xeon).", "HSE06 single point, 6 runs (78 atoms): 13 to 38 s each on 16 vCPUs (AMD EPYC, Intel Xeon)."]}